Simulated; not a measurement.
{"material": "P-31c Ti₃O(0001) on Fm-3m K₂S(111)", "family": "metals on semiconductors and insulators", "design": {"substrate": "K2S", "film": "Ti3O", "fit": 1}, "method": "One abrupt interface between two stoichiometric slabs in vacuum, at 0 K, with the film strained to the substrate. Indices are on the axes of each space group's standard setting. Each crystal was relaxed beforehand in r²SCAN+rVV10 in VASP. The learned potential PET-MAD ranked its faces and endings, and with D3 chose the arrangement, and but for magnetic metals and some other magnets set the film's thinning and inner displacements and each slab's far face, which DFT holds as they are. r²SCAN+rVV10 in our DFT code (PAW, 480 eV, dipole correction) relaxed up to 6 Å on each side of the interface, and the same atoms of each slab alone, for up to three pairs of endings. The values are those of the pair with the highest work of separation less the cost of its two cuts, which is the potential's less what the bare slabs gain in DFT. Band edges are those of the unstrained bulk crystals in HSE06, plus any spin–orbit shift from r²SCAN in VASP, lined up by the atoms' potentials in each slab's middle, and followed to the interface along any field there.", "check_against_measurements": {"summary": "The barriers were compared with published measurements on 249 pairs, whatever face was measured and with a pair's two barriers related by its measured gap, and were 0.45 eV off for electrons and 0.53 for holes (root mean square), with the largest misses on wide gaps. Their differences between two substrates under one metal beat predicting none, though for electrons only narrowly without the gaps of over 5 eV, but those between two metals on one substrate didn't: they were 0.44 eV off against 0.38, though 70% of those measured at 0.2 eV or more had the right sign. The works were compared with those of 62 pairs, mostly from liquid drops on ceramics or glass and then raised by 28% (the median by which the solid metals' calculated surface energies exceed their liquids' measured surface tensions), and were 0.76 J/m² too high on average, most of all on nitrides, SiC and diamond, and their differences were worse than predicting none (1.04 against 0.54 J/m²). The dipole is unchecked. Where two metals' barriers were calculated to differ by 0.65 eV or more, the measured difference was typically a third of that, so a ranking of metals is the calculation's, and may not hold in real contacts. The 25 electron barriers that were calculated at 0.6 eV or less, with 1.5 eV or more for holes, were 0.5 eV too low on average. About a fifth of the library was added after this comparison: most of its magnets, ordered alloys and semimetals, every crystal of over 24 atoms, and those with Pr, Nd or a noble gas. Eleven electron barriers with those metals, seven of them Cr's, were then 0.77 eV off, or 0.43 without Cr on BN, which was 2.2 eV too low. Three more were stopped unfinished.", "properties": {"electron barrier": {"bar": "missed, with an error in a change of substrate of 0.63 eV, against a bar of 0.40 and 1.31 for predicting no change", "least_change_taken_as_resolved": "0.65 eV"}, "hole barrier": {"bar": "missed, with an error in a change of substrate of 0.80 eV, against a bar of 0.40 and 1.71 for predicting no change", "least_change_taken_as_resolved": "0.8 eV"}}, "failed": {"a barrier's change between two metals on one substrate": "an error of 0.44 eV, against a bar of 0.40 and 0.38 for predicting no change", "work of separation": "an error in a change of 1.04 J/m², against a bar of 0.45 and 0.54 for predicting no change"}}, "known_limit": "Against measurements of liquid metals on crystals with a gap, this method's works of separation did worse than predicting no change. They are those of ideal, clean faces, and can be many times the measured ones, above all on diamond, SiC and nitrides. Our DFT code often warns that a k-mesh, which is shifted off Γ, lacks the crystal's symmetry. For 107 bulk crystals with that warning, the HSE06 gaps were within 0.1 eV of VASP's. Its effect on the slabs is untested.", "warnings": ["Nothing tests how far the two crystals would react in time, or whether this interface could be grown. Other faces, endings or oxygen contents can give very different values."], "caution": "Some of these results are doubtful; see the notes after them.", "substrate": {"formula": "K2S", "space_group": "Fm-3m", "lattice_lengths_A": [7.365, 7.365, 7.365], "face": "(111)", "cells_in_the_ending": 1, "outer_planes_before_relaxing": "K, S at 1.1 Å, K at 2.1 Å", "on_the_relaxed_bare_face": "each element's outermost atom lies at a depth of 0.0 Å for K and 1.0 Å for S", "hse06_gap_eV": 3.36, "r2scan_rvv10_gap_without_spin_orbit_coupling_eV": 2.68, "spin_orbit_coupling_included": false, "bare_ionisation_energy_eV": 3.86, "bare_electron_affinity_eV": 0.51}, "film": {"formula": "Ti3O", "space_group": "P-31c", "lattice_lengths_A": [5.127, 5.127, 9.462], "face": "(0001)", "cells_in_the_ending": 1, "outer_planes_before_relaxing": "O, Ti₃ at 1.3 Å (the cut goes through a plane of O₂, and leaves it partly filled, with O)", "on_the_relaxed_bare_face": "each element's outermost atom lies at a depth of 0.0 Å for O and 1.0 Å for Ti", "note": "The lattice lengths are the unstrained crystal's, and the bare levels the strained film's.", "bare_work_function_eV": 4.06}, "fit": "1 cell of Ti₃O(0001) on 1 of K₂S(111), with [2-1-10] along [10-1], in 23.5 Å² and 39 atoms; the film is strained by +1.6% and +1.6% in the plane and −0.9% along its normal", "values": {"electron_barrier_eV": -0.18, "hole_barrier_eV": 3.53, "work_of_separation_J_per_m2": 0.56, "shortest_distance_across_A": 2.47, "interface_dipole_eV": 3.73}, "standard_errors": {"electron_barrier_eV": 0.2, "hole_barrier_eV": 0.2, "interface_dipole_eV": 0.2}, "definitions": {"electron_barrier_eV": "The substrate's conduction edge less the Fermi level.", "hole_barrier_eV": "The Fermi level less the substrate's valence edge.", "work_of_separation_J_per_m2": "The energy to part the interface into two relaxed slabs, with the film still strained.", "shortest_distance_across_A": "The shortest distance between an atom of the substrate and one of the film.", "interface_dipole_eV": "How far joining raises the film's levels against the substrate's, from where a common vacuum level puts them.", "standard_errors": "Rough allowances for tied endings, a field in a slab, charge in r²SCAN's bands or a semimetal's gap on the k-mesh. They aren't statistical, and leave out the method's own error."}, "search": ["the learned potential PET-MAD, with D3's dispersion, relaxed 48 placings of 3 pairs of endings, and has a work of separation of 0.90 J/m² for this one", "K₂S ends, before relaxing and in one cell of its face, in K, S at 1.1 Å, K at 2.1 Å", "Ti₃O ends, before relaxing and in one cell of its face, in O, Ti₃ at 1.3 Å (the cut goes through a plane of O₂, and leaves it partly filled, with O)"], "other_endings": ["in the same DFT with Ti₃O ending in Ti₃, Ti₃ at 2.2 Å, which ranks 0.09 J/m² behind: electron barrier −0.11 eV, hole barrier 3.46 eV, dipole +4.19 eV and work of separation 0.61 J/m², with a bare work function of 4.59 eV for Ti₃O and Ti–S nearest across (its joined cell's furthest atom, of K, moved 1.39 Å; less sure, for charge in r²SCAN's own bands, a negative barrier and a rearranged joined cell)", "in the same DFT with Ti₃O ending in O₂, Ti₃ at 1.3 Å, which ranks 0.34 J/m² behind: electron barrier 2.68 eV, hole barrier 0.68 eV, dipole +1.34 eV and work of separation 0.37 J/m², with a bare work function of 4.52 eV for Ti₃O and O–K nearest across (its joined cell's furthest atom, of O, moved 0.30 Å)"], "bonding": "shortest distance across 2.47 Å (O–K, the film's atom first); contacts within 1.17 times their covalent radii and 0.7 Å of both atoms' shortest: O–K 4.3 per nm² at 2.47 Å, Ti–S 12.8 per nm² at 2.75 Å, Ti–K 12.8 per nm² at 3.32 Å", "structure": {"cell_A": [[5.208, 0.0, 0.0], [-2.604, 4.51, 0.0], [0.0, 0.0, 46.08]], "symbols": "K S K K S K K S K K S K K S K O Ti Ti Ti Ti Ti Ti O O Ti Ti Ti Ti Ti Ti O O Ti Ti Ti Ti Ti Ti O", "substrate_atoms": 15, "positions_from_the_learned_potential_A": [[2.61, 1.51, 6.6], [0.01, 3.01, 7.66], [0.01, 0.01, 8.74], [-0.0, 3.01, 10.86], [-2.6, 4.51, 11.9], [2.6, 1.5, 12.96], [-2.6, 4.51, 15.09], [2.6, 1.5, 16.15], [0.0, 3.01, 17.21], [2.6, 1.5, 19.34], [0.0, 3.01, 20.4], [-0.0, 0.0, 21.23], [-0.0, 3.03, 23.53], [-0.01, 0.03, 24.91], [2.59, 1.53, 24.17], [-0.01, 0.03, 39.48], [3.54, 0.03, 38.49], [0.82, 1.47, 38.48], [-1.79, 3.11, 38.48], [-0.9, 4.51, 36.29], [1.71, 3.06, 36.29], [-0.84, 1.53, 36.29], [-0.01, 0.03, 35.07], [-0.01, 3.04, 35.07], [-1.72, 3.07, 33.83], [0.82, 1.54, 33.83], [0.88, 4.51, 33.83], [4.31, 1.5, 31.62], [1.77, 3.04, 31.62], [1.71, 0.07, 31.62], [-0.01, 0.03, 30.39], [2.59, 1.53, 30.38], [3.48, 0.06, 29.16], [0.88, 1.5, 29.16], [3.43, 3.04, 29.16], [-0.89, 4.47, 26.97], [1.68, 3.07, 26.98], [-0.82, 1.56, 26.97], [-0.01, 3.04, 26.0]], "relaxed_positions_A": [[2.61, 1.51, 6.6], [0.01, 3.01, 7.66], [0.01, 0.01, 8.74], [-0.0, 3.01, 10.86], [-2.6, 4.51, 11.9], [2.6, 1.5, 12.96], [-2.6, 4.51, 15.09], [2.6, 1.5, 16.15], [0.0, 3.01, 17.21], [2.6, 1.5, 19.34], [0.0, 3.01, 20.4], [0.0, 0.0, 21.27], [-0.0, 3.03, 23.55], [-0.01, 0.02, 24.92], [2.6, 1.53, 24.22], [-0.01, 0.03, 39.54], [3.54, 0.02, 38.55], [0.82, 1.46, 38.55], [-1.79, 3.1, 38.55], [-0.89, 4.5, 36.36], [1.71, 3.06, 36.36], [-0.84, 1.53, 36.36], [-0.01, 0.02, 35.14], [-0.01, 3.03, 35.13], [-1.72, 3.07, 33.9], [0.82, 1.53, 33.9], [0.88, 4.5, 33.9], [4.31, 1.49, 31.69], [1.77, 3.03, 31.69], [1.71, 0.06, 31.69], [-0.01, 0.03, 30.45], [2.6, 1.53, 30.46], [3.48, 0.05, 29.21], [0.88, 1.5, 29.21], [3.43, 3.03, 29.21], [-0.85, 4.48, 27.03], [1.67, 3.04, 27.03], [-0.84, 1.57, 27.03], [-0.01, 3.03, 26.02]], "largest_force_eV_per_A": 0.019}, "notes_on_the_results": {"warnings": ["The Fermi level has reached r²SCAN's own conduction band, whose carriers hold it back, so the barriers are less sure. The edges are read just behind the relaxed atoms.", "A negative barrier's size isn't reliable, since the edges were corrected after the charge had settled, and the k-mesh misses the band's extremum. It means that there is little or no barrier, and that the other is about the gap.", "The joined cell has rearranged, moving an atom of K in K₂S by 1.5 Å, and another search could end elsewhere."]}, "run_times": ["structure search with the learned potential PET-MAD and D3 (39 atoms): 116 s on 16 vCPUs (AMD EPYC).", "r²SCAN+rVV10 potentials and edges of a bulk crystal in our DFT code (3 atoms): 11 s on 16 vCPUs (AMD EPYC).", "HSE06 band edges of a bulk crystal in our DFT code (3 atoms): 8 s on 16 vCPUs (AMD EPYC).", "r²SCAN+rVV10 relaxation of a slab in our DFT code, 6 runs (15 to 39 atoms): 20 to 127 s each on 16 vCPUs (AMD EPYC, Intel Xeon).", "r²SCAN+rVV10 single point of a slab in our DFT code, 7 runs (15 to 39 atoms): 22 to 116 s each on 16 vCPUs (AMD EPYC, Intel Xeon).", "r²SCAN+rVV10 relaxation of a slab in our DFT code (39 atoms): 341 s on 16 vCPUs (AMD EPYC)."]}